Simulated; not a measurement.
{"formula": "KGdCl4", "space_group": "P-1", "property": "effective masses", "method": {"name": "r²SCAN+rVV10 without spin–orbit coupling or phonons, as the bare bands' conductivity masses, averaged over each edge's carriers at 300 K", "program": "The DFT code and BoltzTraP2 26.3.1"}, "notes": ["A carrier's mass is the harmonic mean over directions.", "The distance to the next band is the least at one k-point, among the states within 0.1 eV of the edge.", "Spin–orbit coupling on its heavy atoms can change the masses markedly.", "The moments are held in their order, which a real crystal may have lost at 300 K. Another order, even of nearly the same energy, can halve or double a heavy mass.", "Values are capped at 50 mₑ. A heavier mass is only rough, and the interpolation's noise can make it far too light.", "The remaining notes are on the crystal's structure and ground state.", "The gap of a halide in r²SCAN+rVV10 is typically 25 to 35% too narrow, by our tests.", "r²SCAN+rVV10 can choose the wrong magnetic order, or give one to a crystal that really has none."], "caution": "Some of these results are doubtful; see the notes after them.", "values": {"electron_mass_mₑ": "over 50", "electron_masses_by_direction_mₑ": {"at 2° from a": "over 50", "at 7° from the normal to the ac plane": "over 50", "at 6° from the normal to the ab plane": "over 50"}, "electron_density_of_states_mass_mₑ": 40, "effective_density_of_conduction_states_at_300_K_per_cm3": 6.3e+21, "distance_to_the_next_conduction_band_of_its_spin_eV": 0.02, "hole_mass_mₑ": 4.3, "hole_masses_by_direction_mₑ": {"at 19° from [1−10]": 2.8, "at 17° from [10−1]": 4.2, "at 13° from [111]": 10}, "hole_density_of_states_mass_mₑ": 5.6, "effective_density_of_valence_states_at_300_K_per_cm3": 3.3e+20, "distance_to_the_next_valence_band_of_its_spin_eV": 0.0}, "structure": {"cell": {"a": 6.476, "b": 6.755, "c": 7.586, "alpha": 89.53, "beta": 91.26, "gamma": 80.59}, "sites": [["K", "2i", 0.2228, 0.2104, 0.0414], ["Gd", "2i", 0.2042, 0.7045, 0.4434], ["Cl", "2i", 0.0767, 0.4977, 0.7245], ["Cl", "2i", 0.101, 0.9924, 0.6968], ["Cl", "2i", 0.3512, 0.7506, 0.1278], ["Cl", "2i", 0.4176, 0.2997, 0.4052]], "relaxed_in": "r²SCAN+rVV10", "starting_structure": "a guess, made by putting other elements into another crystal's structure, and relaxing or resizing it with learned potentials"}, "ground_state": {"method": "r²SCAN+rVV10", "program": "dft", "energy_above_hull_meV_per_atom": 20, "magnetic_order": "antiferromagnetic", "kind_of_order_is_decided_in_this_method": false}, "notes_on_the_results": {"notes": ["Electrons: 1400 mₑ at 2° from a, 7200 at 7° from the normal to the ac plane and 20000 at 6° from the normal to the ab plane, with a harmonic mean of 3200. Their density-of-states mass, with all bands and valleys, is 39.8 mₑ. At the edge's own wavevector, the next band of its spin lies 0.03 eV higher. Among the states within 0.1 eV of the edge, that vertical distance falls to about 0.02 eV.", "The conduction bottom is probably gadolinium's empty 4f level, as it chiefly was in 161 of the 162 similar crystals with such heavy electrons whose edges we analysed. The electrons' masses then depend strongly on where that level falls, and in one repeat a second code's was nearly three times as heavy.", "The magnetic cell is twice as large as the crystal's primitive cell. That folds the bands, so the next band can be the same one, brought from another wavevector.", "The remaining notes are on the crystal's structure and ground state.", "Learned potentials relaxed some other structures of this formula and put them higher, and DFT didn't calculate them, so one may still be lower.", "The magnetic order is undecided, since the lowest states are too close to rank with confidence."], "on_the_method": {"known_error": "We have no test on magnets or on bands as narrow as its electrons' and holes', whose masses depend strongly on the functional, and whose real carriers often hop as small polarons."}}, "run_times": {"this_property": ["r²SCAN+rVV10 single point with band energies, 9 runs (24 atoms, 72 k-points, spin-polarised): from 39 s (bands at 1 k-point) to 2.1 min (bands at 160 k-points) on 16 vCPUs, summing to 10 min.", "BoltzTraP2, band interpolation and Boltzmann transport (24 atoms, 52 bands, 564 irreducible k-points): 12 s on 4 vCPUs (AMD EPYC).", "Together these used 2.8 vCPU-hours."]}}